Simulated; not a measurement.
{"formula": "SrTa2F11", "space_group": "Ibam", "property": "magnetic ground state among collinear orders", "method": {"name": "r²SCAN", "program": "dft", "known_error": "On oxides and halides that come out as metals without a U in our tests, it told rightly whether a magnet has a net moment or is an antiferromagnet in 25 of 44, and gave moments to 32 of 38 that have no magnetic order. Its competing phases and elements may have used any of our builds. Put on one zero, their energies agreed within 0.13 meV per atom in nine of ten, but about one magnetic run in fifty ended in another state."}, "notes": ["The moments are spins alone, and a site's is that within a sphere whose radius is about 0.4 of its atom's shortest bond.", "The values with spin–orbit coupling rest on a further run, with no atom moved and the spins started along c. All the others leave it out.", "The polarisation is averaged over about 0.1 eV.", "Without a U, r²SCAN can turn an insulating oxide or halide with moments into a metal.", "r²SCAN can give a metal moments that are too large, or that the real one lacks, and can choose the wrong order."], "caution": "Some of these results are doubtful; see the notes after them.", "structure": {"cell": {"a": 7.664, "b": 9.99, "c": 11.226}, "sites": [["Sr", "4a", 0, 0, 0.25], ["Ta", "8j", 0.1314, 0.3202, 0], ["F", "4d", 0.5, 0, 0], ["F", "8j", 0.1358, 0.7169, 0], ["F", "16k", 0.0965, 0.1922, 0.128], ["F", "16k", 0.2445, 0.076, 0.3803]], "relaxed_in": "r²SCAN", "starting_structure": "a guess, made by putting other elements into a known structure and scaling its cell"}, "values": {"magnetic_order": "ferromagnetic", "kind_of_order_is_decided_in_this_method": false, "net_moment_μB_per_formula_unit": 1.0, "magnetisation_T": 0.054, "site_moments_μB": {"Ta": 0.2}, "spin_polarisation_at_fermi_level_percent": 100, "whole_band_gap_of_the_insulating_spin_eV": 6.51, "with_spin_orbit": {"sizes_of_spin_moments_μB": {"Ta": 0.19}, "net_spin_moment_μB_per_formula_unit": 0.96}, "without_it_on_the_same_k_points": {"sizes_of_spin_moments_μB": {"Ta": 0.2}, "net_spin_moment_μB_per_formula_unit": 1.0}, "list_of_orders": [{"order": "parallel spins", "energy_meV_per_magnetic_atom": 0}, {"order": "spins opposed in none of the Ta–Ta pairs at 4.08 Å, none at 4.12 Å and all at 5.96 Å", "energy_meV_per_magnetic_atom": 0.0}, {"order": "spins opposed in all of the Ta–Ta pairs at 4.08 Å, none at 4.12 Å and all at 5.96 Å", "energy_meV_per_magnetic_atom": 7.8}, {"order": "spins opposed in all of the Ta–Ta pairs at 4.08 Å, none at 4.12 Å and none at 5.96 Å", "energy_meV_per_magnetic_atom": 7.8}, {"order": "spins opposed in all of the Ta–Ta pairs at 4.08 Å, all at 4.12 Å and none at 5.96 Å", "energy_meV_per_magnetic_atom": 68}]}, "ground_state": {"method": "r²SCAN", "program": "dft", "energy_above_hull_meV_per_atom": 59}, "notes_on_the_results": {"notes": ["By their coarse meshes of k-points, the list's energies can be several meV off.", "The magnetic order is undecided, since the lowest states are too close to rank with confidence. One of them has opposed spins and no net moment, and the values are for another. The pairs that F bridges at over 140° are Ta–F–Ta at 4.08 Å (160°) and 4.12 Å (180°).", "This is the lowest state found from ten collinear starts. The list's distances and energies, per Ta, are from rougher runs with fewer k-points, on the structure relaxed from parallel spins. With the full k-points, and relaxed only where that promised a gain, the best other state lies 0.1 meV per Ta higher. The list leaves out further states, from +24 up.", "It is a half-metal, with its gap in the minority spin."]}}